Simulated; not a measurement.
{"material": "R-3m Bi₂GeTe₄(0001) on Fm-3m CaF₂(111)", "family": "junctions of semiconductors and insulators", "design": {"substrate": "CaF2", "film": "Bi2GeTe4", "fit": 1}, "method": "One abrupt interface between two stoichiometric slabs in vacuum, at 0 K, with the film strained to the substrate. Indices are on the axes of each space group's standard setting. Each crystal was relaxed beforehand in r²SCAN+rVV10 in VASP. The learned potential PET-MAD ranked its faces and endings, and with D3 chose the arrangement, and but for magnetic metals and some other magnets set the film's thinning and inner displacements and each slab's far face, which DFT holds as they are. r²SCAN+rVV10 in our DFT code (PAW, 480 eV, dipole correction) relaxed up to 6 Å on each side of the interface, and the same atoms of each slab alone, for up to three pairs of endings. The values are those of the pair with the highest work of separation less the cost of its two cuts, which is the potential's less what the bare slabs gain in DFT. Band edges are those of the unstrained bulk crystals in HSE06, plus any spin–orbit shift, lined up by the atoms' potentials in each slab's middle, and followed to the interface along any field there. The spin–orbit shifts of Bi₂GeTe₄ are HSE06's own, on that build. They're how far the whole zone's edges move, against the mean potential, when the coupling is turned on.", "check_against_measurements": {"summary": "The valence offsets were compared with published measurements on 103 pairs, whatever face was measured, and the conduction offsets on 40, many of them derived from measured gaps. They were 0.91 and 0.93 eV off (root mean square). Half of the valence offsets were within 0.38 eV, but 19 missed by over 1 eV, and the worst by 3.9 eV. Sorted afterwards, those with a face that is said to be made neutral by a partly filled plane, or with a warning of a field, did no better than predicting no change, and those with a gap of over 6 eV were about 1.2 eV off. The work and the dipole are unchecked. About a fifth of the library was added after this comparison: most of its magnets, ordered alloys and semimetals, every crystal of over 24 atoms, and those with Pr, Nd or a noble gas.", "properties": {"valence offset": {"bar": "missed, with a mean error in a change of 0.92 eV, against a bar of 0.35 and 1.76 for predicting no change", "least_change_taken_as_resolved": "0.95 eV"}, "conduction offset": {"bar": "missed, with a mean error in a change of 0.70 eV, against a bar of 0.35 and 1.42 for predicting no change", "least_change_taken_as_resolved": "0.95 eV"}}}, "known_limit": "Our DFT code often warns that a k-mesh, which is shifted off Γ, lacks the crystal's symmetry. For 107 bulk crystals with that warning, the HSE06 gaps were within 0.1 eV of VASP's. Its effect on the slabs is untested.", "warnings": ["Nothing tests how far the two crystals would react in time, or whether this interface could be grown. Other faces, endings or oxygen contents can give very different values."], "caution": "Some of these results are doubtful; see the notes after them.", "substrate": {"formula": "CaF2", "space_group": "Fm-3m", "lattice_lengths_A": [5.427, 5.427, 5.427], "face": "(111)", "cells_in_the_ending": 1, "outer_planes_before_relaxing": "F, Ca at 0.8 Å, F at 1.6 Å", "on_the_relaxed_bare_face": "each element's outermost atom lies at a depth of 0.0 Å for F and 0.8 Å for Ca", "hse06_gap_eV": 9.49, "r2scan_rvv10_gap_without_spin_orbit_coupling_eV": 7.94, "spin_orbit_coupling_included": false, "bare_ionisation_energy_eV": 9.65, "bare_electron_affinity_eV": 0.16}, "film": {"formula": "Bi2GeTe4", "space_group": "R-3m", "lattice_lengths_A": [4.333, 4.333, 42.277], "face": "(0001)", "cells_in_the_ending": 1, "outer_planes_before_relaxing": "Te, Bi at 1.7 Å", "on_the_relaxed_bare_face": "each element's outermost atom lies at a depth of 0.0 Å for Te, 1.7 Å for Bi and 5.4 Å for Ge", "note": "The lattice lengths are the unstrained crystal's, and the bare levels the strained film's.", "hse06_gap_eV": 0.11, "r2scan_rvv10_gap_without_spin_orbit_coupling_eV": 0.88, "spin_orbit_coupling_included": true, "bare_ionisation_energy_eV": 5.2, "bare_electron_affinity_eV": 5.09}, "fit": "3 cells of Bi₂GeTe₄(0001) on 4 of CaF₂(111), with [1-100] along [10-1], in 51.0 Å² and 114 atoms; the film is strained by +2.3% and +2.3% in the plane and −2.1% along its normal", "values": {"valence_offset_eV": 4.61, "conduction_offset_eV": -4.77, "work_of_separation_J_per_m2": 0.21, "shortest_distance_across_A": 3.2, "interface_dipole_eV": 0.16, "alignment": "straddling (type I), with the lower conduction edge in Bi₂GeTe₄ and the higher valence edge in Bi₂GeTe₄"}, "standard_errors": {}, "definitions": {"valence_offset_eV": "The film's valence edge less the substrate's.", "conduction_offset_eV": "The film's conduction edge less the substrate's.", "work_of_separation_J_per_m2": "The energy to part the interface into two relaxed slabs, with the film still strained.", "shortest_distance_across_A": "The shortest distance between an atom of the substrate and one of the film.", "interface_dipole_eV": "How far joining raises the film's levels against the substrate's, from where a common vacuum level puts them."}, "search": ["the learned potential PET-MAD, with D3's dispersion, relaxed 32 placings, and has a work of separation of 0.24 J/m² for this one", "CaF₂ ends, before relaxing and in one cell of its face, in F, Ca at 0.8 Å, F at 1.6 Å", "Bi₂GeTe₄ ends, before relaxing and in one cell of its face, in Te, Bi at 1.7 Å"], "other_endings": [], "bonding": "shortest distance across 3.20 Å (Te–F, the film's atom first); contacts within 1.17 times their covalent radii and 0.7 Å of both atoms' shortest: none", "structure": {"cell_A": [[7.675, 0.0, 0.0], [-3.837, 6.647, 0.0], [0.0, 0.0, 60.48]], "symbols": "F Ca F F Ca F F Ca F F Ca F F Ca F F Ca F F Ca F F Ca F F Ca F F Ca F F Ca F F Ca F F Ca F F Ca F F Ca F F Ca F F Ca F F Ca F F Ca F F Ca F F Ca F F Ca F F Ca F F Ca F Te Bi Te Ge Te Bi Te Te Bi Te Ge Te Bi Te Te Bi Te Ge Te Bi Te Te Bi Te Ge Te Bi Te Te Bi Te Ge Te Bi Te Te Bi Te Ge Te Bi Te", "substrate_atoms": 72, "positions_from_the_learned_potential_A": [[0.0, 0.0, 7.87], [1.92, 1.11, 8.68], [0.0, 2.22, 9.47], [1.92, 1.11, 11.01], [-0.0, 2.21, 11.79], [3.84, 6.64, 12.58], [0.0, 2.22, 14.15], [0.0, 0.0, 14.93], [1.92, 1.11, 15.72], [0.0, 0.0, 17.28], [1.92, 1.11, 18.07], [0.0, 2.22, 18.85], [1.92, 1.11, 20.43], [-0.0, 2.21, 21.2], [3.83, 6.64, 22.01], [-0.0, 2.2, 23.56], [7.67, 0.01, 24.34], [1.95, 1.12, 25.16], [-1.91, 3.33, 7.87], [0.0, 4.43, 8.68], [-1.91, 5.54, 9.47], [0.0, 4.43, 11.01], [-1.92, 5.54, 11.79], [5.76, 3.32, 12.58], [-1.92, 5.54, 14.15], [-1.92, 3.32, 14.93], [0.0, 4.43, 15.72], [-1.92, 3.32, 17.28], [-0.0, 4.43, 18.07], [-1.92, 5.54, 18.85], [0.0, 4.43, 20.43], [-1.92, 5.54, 21.2], [-1.92, 3.33, 22.01], [-1.93, 5.54, 23.56], [5.75, 3.32, 24.32], [-0.01, 4.4, 25.13], [3.84, 0.0, 7.87], [5.76, 1.11, 8.68], [3.84, 2.22, 9.47], [5.76, 1.11, 11.01], [3.83, 2.21, 11.79], [0.0, 6.64, 12.58], [3.84, 2.22, 14.15], [3.84, -0.0, 14.93], [5.76, 1.11, 15.72], [3.84, -0.0, 17.28], [5.76, 1.11, 18.07], [3.84, 2.22, 18.85], [5.75, 1.11, 20.43], [3.84, 2.22, 21.19], [3.83, 0.0, 22.01], [3.84, 2.22, 23.55], [0.0, 6.65, 24.32], [5.75, 1.1, 25.18], [1.92, 3.33, 7.87], [3.84, 4.43, 8.68], [1.92, 5.54, 9.47], [3.84, 4.43, 11.01], [1.92, 5.54, 11.79], [1.92, 3.32, 12.58], [1.92, 5.54, 14.15], [1.92, 3.32, 14.93], [3.84, 4.43, 15.72], [1.92, 3.32, 17.28], [3.84, 4.43, 18.07], [1.92, 5.54, 18.85], [3.84, 4.43, 20.43], [1.92, 5.54, 21.2], [1.92, 3.32, 22.0], [1.91, 5.54, 23.56], [1.92, 3.32, 24.31], [3.82, 4.45, 25.16], [5.66, 0.88, 52.61], [4.38, 3.1, 50.92], [3.11, 5.31, 48.86], [5.65, 0.89, 47.22], [4.38, 3.1, 45.58], [3.1, 5.32, 43.54], [5.66, 0.88, 41.84], [0.55, 5.31, 38.79], [3.1, 5.32, 37.1], [5.66, 0.88, 35.06], [0.53, 0.89, 33.42], [3.12, 5.28, 31.81], [5.66, 0.89, 29.75], [0.5, 0.87, 28.07], [1.83, 3.1, 52.61], [0.54, 5.32, 50.92], [3.11, 0.88, 48.86], [1.81, 3.1, 47.22], [0.55, 5.31, 45.58], [3.1, 0.89, 43.54], [1.82, 3.1, 41.84], [0.55, 0.88, 38.79], [3.1, 0.89, 37.1], [1.82, 3.1, 35.06], [4.37, 3.1, 33.42], [3.07, 0.89, 31.82], [1.83, 3.1, 29.73], [4.41, 3.07, 28.06], [-2.01, 5.31, 52.61], [0.54, 0.89, 50.92], [-0.73, 3.1, 48.86], [-2.02, 5.32, 47.22], [0.55, 0.88, 45.58], [-0.74, 3.1, 43.54], [-2.02, 5.31, 41.84], [4.38, 3.1, 38.79], [-0.74, 3.1, 37.1], [-2.01, 5.31, 35.06], [0.53, 5.32, 33.42], [-0.7, 3.12, 31.82], [-2.02, 5.31, 29.73], [0.57, 5.36, 28.08]], "relaxed_positions_A": [[0.0, 0.0, 7.87], [1.92, 1.11, 8.68], [0.0, 2.22, 9.47], [1.92, 1.11, 11.01], [-0.0, 2.21, 11.79], [3.84, 6.64, 12.58], [0.0, 2.22, 14.15], [0.0, 0.0, 14.93], [1.92, 1.11, 15.72], [0.0, 0.0, 17.28], [1.92, 1.11, 18.07], [0.0, 2.22, 18.85], [1.92, 1.11, 20.42], [-0.0, 2.21, 21.19], [3.84, 6.64, 21.98], [-0.0, 2.2, 23.52], [7.67, 0.0, 24.32], [1.95, 1.12, 25.09], [-1.91, 3.33, 7.87], [0.0, 4.43, 8.68], [-1.91, 5.54, 9.47], [0.0, 4.43, 11.01], [-1.92, 5.54, 11.79], [5.76, 3.32, 12.58], [-1.92, 5.54, 14.15], [-1.92, 3.32, 14.93], [0.0, 4.43, 15.72], [-1.92, 3.32, 17.28], [0.0, 4.43, 18.07], [-1.92, 5.54, 18.85], [-0.0, 4.43, 20.42], [-1.92, 5.54, 21.2], [-1.92, 3.32, 21.98], [-1.92, 5.54, 23.53], [5.75, 3.32, 24.31], [-0.01, 4.4, 25.07], [3.84, 0.0, 7.87], [5.76, 1.11, 8.68], [3.84, 2.22, 9.47], [5.76, 1.11, 11.01], [3.83, 2.21, 11.79], [0.0, 6.64, 12.58], [3.84, 2.22, 14.15], [3.84, 0.0, 14.93], [5.76, 1.11, 15.72], [3.84, 0.0, 17.28], [5.76, 1.11, 18.07], [3.84, 2.22, 18.85], [5.76, 1.11, 20.42], [3.84, 2.21, 21.19], [3.84, -0.0, 21.98], [3.84, 2.22, 23.52], [0.0, 6.64, 24.31], [5.75, 1.1, 25.12], [1.92, 3.33, 7.87], [3.84, 4.43, 8.68], [1.92, 5.54, 9.47], [3.84, 4.43, 11.01], [1.92, 5.54, 11.79], [1.92, 3.32, 12.58], [1.92, 5.54, 14.15], [1.92, 3.32, 14.93], [3.84, 4.43, 15.72], [1.92, 3.32, 17.28], [3.84, 4.43, 18.07], [1.92, 5.54, 18.85], [3.84, 4.43, 20.42], [1.92, 5.54, 21.19], [1.92, 3.32, 21.98], [1.92, 5.54, 23.52], [1.92, 3.32, 24.3], [3.82, 4.45, 25.1], [5.67, 0.89, 52.6], [4.39, 3.11, 50.91], [3.11, 5.32, 48.85], [5.66, 0.9, 47.21], [4.39, 3.11, 45.57], [3.1, 5.33, 43.53], [5.67, 0.89, 41.83], [0.55, 5.32, 38.78], [3.1, 5.33, 37.09], [5.67, 0.89, 35.05], [0.54, 0.9, 33.42], [3.12, 5.3, 31.8], [5.66, 0.9, 29.74], [0.52, 0.89, 28.06], [1.83, 3.11, 52.6], [0.55, 5.33, 50.91], [3.11, 0.89, 48.85], [1.82, 3.11, 47.21], [0.55, 5.32, 45.57], [3.1, 0.9, 43.53], [1.83, 3.11, 41.83], [0.55, 0.89, 38.78], [3.1, 0.9, 37.09], [1.83, 3.11, 35.05], [4.38, 3.11, 33.42], [3.08, 0.9, 31.8], [1.83, 3.11, 29.75], [4.41, 3.08, 28.05], [-2.0, 5.32, 52.6], [0.55, 0.9, 50.91], [-0.72, 3.11, 48.85], [-2.02, 5.33, 47.21], [0.55, 0.89, 45.57], [-0.74, 3.11, 43.53], [-2.01, 5.32, 41.83], [4.39, 3.11, 38.78], [-0.73, 3.11, 37.09], [-2.01, 5.32, 35.05], [0.54, 5.33, 33.42], [-0.71, 3.13, 31.8], [-2.02, 5.33, 29.73], [0.57, 5.36, 28.06]], "largest_force_eV_per_A": 0.051}, "notes_on_the_results": {"warnings": ["Spin–orbit coupling may close or invert Bi₂GeTe₄'s gap, so its edges may be out by a few tenths of an eV.", "The comparison with measurements had no search of the whole zone, and took every spin–orbit shift from r²SCAN, so it doesn't test how the edges of Bi₂GeTe₄ are found here."]}, "run_times": ["structure search with the learned potential PET-MAD and D3 (114 atoms): 181 s on 16 vCPUs (AMD EPYC).", "r²SCAN+rVV10 potentials and edges of a bulk crystal in our DFT code, 2 runs (3 to 7 atoms): 7 to 9 s each on 16 vCPUs (AMD EPYC, Intel Xeon).", "HSE06 band edges of a bulk crystal in our DFT code, 2 runs (3 to 7 atoms): 5 to 14 s each on 16 vCPUs (AMD EPYC, Intel Xeon).", "r²SCAN+rVV10 relaxation of a slab in our DFT code, 3 runs (42 to 114 atoms): 54 to 1,334 s each on 16 vCPUs (AMD EPYC, Intel Xeon).", "r²SCAN+rVV10 single point of a slab in our DFT code, 3 runs (42 to 114 atoms): 44 to 275 s each on 16 vCPUs (AMD EPYC).", "HSE06 band edges of CaF₂, at listed points and over the zone, in our DFT code (3 atoms): 7 s on 16 vCPUs (AMD EPYC).", "HSE06 band edges of Bi₂GeTe₄, at listed points and over the zone, in our DFT code (7 atoms): 21 s on 16 vCPUs (Intel Xeon).", "HSE06 band edges of Bi₂GeTe₄ over the zone, without and with spin–orbit coupling, each started from r²SCAN, in our DFT code (7 atoms): 93 s on 16 vCPUs (Intel Xeon)."]}